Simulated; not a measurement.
{"material": "Cmcm YGe(001) on R3m MoS₂(0001)", "family": "metals on semiconductors and insulators", "design": {"substrate": "MoS2 R3m", "film": "YGe", "fit": 1}, "method": "One abrupt interface between two stoichiometric slabs in vacuum, at 0 K, with the film strained to the substrate. Indices are on the axes of each space group's standard setting. Each crystal was relaxed beforehand in r²SCAN+rVV10 in VASP. The learned potential PET-MAD ranked its faces and endings, and with D3 chose the arrangement, and but for magnetic metals and some other magnets set the film's thinning and inner displacements and each slab's far face, which DFT holds as they are. r²SCAN+rVV10 in our DFT code (PAW, 480 eV, dipole correction) relaxed up to 6 Å on each side of the interface, and the same atoms of each slab alone, for up to three pairs of endings. The values are those of the pair with the highest work of separation less the cost of its two cuts, which is the potential's less what the bare slabs gain in DFT. Band edges are those of the unstrained bulk crystals in HSE06, plus any spin–orbit shift from r²SCAN in VASP, lined up by the atoms' potentials in each slab's middle, and followed to the interface along any field there.", "check_against_measurements": {"summary": "The barriers were compared with published measurements on 249 pairs, whatever face was measured and with a pair's two barriers related by its measured gap, and were 0.45 eV off for electrons and 0.53 for holes (root mean square), with the largest misses on wide gaps. Their differences between two substrates under one metal beat predicting none, though for electrons only narrowly without the gaps of over 5 eV, but those between two metals on one substrate didn't: they were 0.44 eV off against 0.38, though 70% of those measured at 0.2 eV or more had the right sign. The works were compared with those of 62 pairs, mostly from liquid drops on ceramics or glass and then raised by 28% (the median by which the solid metals' calculated surface energies exceed their liquids' measured surface tensions), and were 0.76 J/m² too high on average, most of all on nitrides, SiC and diamond, and their differences were worse than predicting none (1.04 against 0.54 J/m²). The dipole is unchecked. Where two metals' barriers were calculated to differ by 0.65 eV or more, the measured difference was typically a third of that, so a ranking of metals is the calculation's, and may not hold in real contacts. The 25 electron barriers that were calculated at 0.6 eV or less, with 1.5 eV or more for holes, were 0.5 eV too low on average. About a fifth of the library was added after this comparison: most of its magnets, ordered alloys and semimetals, every crystal of over 24 atoms, and those with Pr, Nd or a noble gas. Eleven electron barriers with those metals, seven of them Cr's, were then 0.77 eV off, or 0.43 without Cr on BN, which was 2.2 eV too low. Three more were stopped unfinished.", "properties": {"electron barrier": {"bar": "missed, with an error in a change of substrate of 0.63 eV, against a bar of 0.40 and 1.31 for predicting no change", "least_change_taken_as_resolved": "0.65 eV"}, "hole barrier": {"bar": "missed, with an error in a change of substrate of 0.80 eV, against a bar of 0.40 and 1.71 for predicting no change", "least_change_taken_as_resolved": "0.8 eV"}}, "failed": {"a barrier's change between two metals on one substrate": "an error of 0.44 eV, against a bar of 0.40 and 0.38 for predicting no change", "work of separation": "an error in a change of 1.04 J/m², against a bar of 0.45 and 0.54 for predicting no change"}}, "known_limit": "Against measurements of liquid metals on crystals with a gap, this method's works of separation did worse than predicting no change. They are those of ideal, clean faces, and can be many times the measured ones, above all on diamond, SiC and nitrides. Our DFT code often warns that a k-mesh, which is shifted off Γ, lacks the crystal's symmetry. For 107 bulk crystals with that warning, the HSE06 gaps were within 0.1 eV of VASP's. Its effect on the slabs is untested.", "warnings": ["Nothing tests how far the two crystals would react in time, or whether this interface could be grown. Other faces, endings or oxygen contents can give very different values."], "substrate": {"formula": "MoS2", "space_group": "R3m", "lattice_lengths_A": [3.178, 3.178, 18.608], "face": "(0001)", "cells_in_the_ending": 1, "outer_planes_before_relaxing": "S, Mo at 1.6 Å", "on_the_relaxed_bare_face": "each element's outermost atom lies at a depth of 0.0 Å for S and 1.6 Å for Mo", "hse06_gap_eV": 1.41, "r2scan_rvv10_gap_without_spin_orbit_coupling_eV": 1.02, "spin_orbit_coupling_included": true, "bare_ionisation_energy_eV": 5.74, "bare_electron_affinity_eV": 4.33}, "film": {"formula": "YGe", "space_group": "Cmcm", "lattice_lengths_A": [4.276, 10.685, 3.942], "face": "(001)", "cells_in_the_ending": 1, "outer_planes_before_relaxing": "YGe, YGe at 2.0 Å", "on_the_relaxed_bare_face": "each element's outermost atom lies at a depth of 0.0 Å for Ge and 0.1 Å for Y", "note": "The lattice lengths are the unstrained crystal's, and the bare levels the strained film's.", "bare_work_function_eV": 3.23}, "fit": "3 cells of YGe(001) on 8 of MoS₂(0001), with [310] along [41-50], in 70.0 Å² and 132 atoms; the film is strained by +3.0% and −0.9% in the plane and +0.2% along its normal", "values": {"electron_barrier_eV": 0.36, "hole_barrier_eV": 1.05, "work_of_separation_J_per_m2": 0.76, "shortest_distance_across_A": 2.82, "interface_dipole_eV": -1.45}, "standard_errors": {}, "definitions": {"electron_barrier_eV": "The substrate's conduction edge less the Fermi level.", "hole_barrier_eV": "The Fermi level less the substrate's valence edge.", "work_of_separation_J_per_m2": "The energy to part the interface into two relaxed slabs, with the film still strained.", "shortest_distance_across_A": "The shortest distance between an atom of the substrate and one of the film.", "interface_dipole_eV": "How far joining raises the film's levels against the substrate's, from where a common vacuum level puts them."}, "search": ["the learned potential PET-MAD, with D3's dispersion, relaxed 32 placings, and has a work of separation of 1.10 J/m² for this one", "MoS₂ ends, before relaxing and in one cell of its face, in S, Mo at 1.6 Å", "YGe ends, before relaxing and in one cell of its face, in YGe, YGe at 2.0 Å"], "other_endings": [], "bonding": "shortest distance across 2.82 Å (Y–S, the film's atom first); contacts within 1.17 times their covalent radii and 0.7 Å of both atoms' shortest: Y–S 10.0 per nm² at 2.82–3.14 Å", "structure": {"cell_A": [[-1.589, 8.256, 0.0], [-7.944, -2.752, 0.0], [0.0, 0.0, 48.0]], "symbols": "S Mo S S Mo S S Mo S S Mo S S Mo S S Mo S S Mo S S Mo S S Mo S S Mo S S Mo S S Mo S S Mo S S Mo S S Mo S S Mo S S Mo S S Mo S S Mo S S Mo S S Mo S S Mo S S Mo S S Mo S S Mo S S Mo S S Mo S S Mo S S Mo S S Mo S S Mo S S Mo S Y Ge Y Ge Y Ge Y Ge Y Ge Y Ge Y Ge Y Ge Y Ge Y Ge Y Ge Y Ge Y Ge Y Ge Y Ge Y Ge Y Ge Y Ge", "substrate_atoms": 96, "positions_from_the_learned_potential_A": [[-4.77, 0.93, 6.9], [-4.77, 2.76, 8.46], [-4.77, 0.93, 10.01], [-6.36, -0.0, 13.05], [-6.36, 1.83, 14.6], [-6.36, 0.0, 16.16], [-6.36, 1.83, 19.25], [-4.77, 0.92, 20.8], [-6.36, 1.83, 22.36], [-4.75, 0.9, 25.37], [-4.76, 2.76, 26.91], [-4.76, 0.93, 28.45], [-6.36, 3.68, 6.9], [-6.36, 5.51, 8.46], [-6.36, 3.68, 10.01], [-7.94, 2.75, 13.05], [-7.94, 4.59, 14.6], [-7.94, 2.75, 16.16], [-7.94, 4.59, 19.25], [-6.36, 3.67, 20.8], [-7.94, 4.59, 22.36], [-6.36, 3.66, 25.36], [-6.34, 5.47, 26.95], [-6.33, 3.63, 28.52], [-1.59, 0.93, 6.9], [-1.59, 2.76, 8.46], [-1.59, 0.93, 10.01], [-3.18, -0.0, 13.05], [-3.18, 1.83, 14.6], [-3.18, 0.0, 16.16], [-3.18, 1.83, 19.25], [-1.59, 0.92, 20.8], [-3.18, 1.83, 22.36], [-1.59, 0.91, 25.36], [-1.56, 2.74, 26.95], [-1.55, 0.91, 28.52], [-3.18, 3.68, 6.9], [-3.18, 5.51, 8.46], [-3.18, 3.68, 10.01], [-4.77, 2.75, 13.05], [-4.77, 4.59, 14.6], [-4.77, 2.75, 16.16], [-4.77, 4.59, 19.25], [-3.18, 3.67, 20.8], [-4.77, 4.59, 22.36], [-3.16, 3.65, 25.35], [-3.19, 5.5, 26.88], [-3.18, 3.69, 28.46], [-4.77, 6.43, 6.9], [-3.18, 0.01, 8.46], [-4.77, 6.43, 10.01], [-6.36, 5.5, 13.05], [-4.77, -0.92, 14.6], [-6.36, 5.5, 16.16], [-4.77, -0.92, 19.25], [-4.77, 6.42, 20.8], [-4.77, -0.92, 22.36], [-4.78, 6.42, 25.36], [-3.15, -0.01, 26.95], [-4.76, 6.41, 28.5], [-6.36, -1.83, 6.9], [-6.36, 0.01, 8.46], [-6.36, -1.82, 10.01], [-0.0, 0.0, 13.05], [-7.94, -0.92, 14.6], [-7.94, -2.75, 16.16], [-7.94, -0.92, 19.25], [-6.36, -1.83, 20.8], [-7.94, -0.92, 22.36], [-6.34, -1.86, 25.38], [-6.36, -0.0, 26.93], [-6.37, -1.86, 28.45], [-7.95, 0.93, 6.9], [-7.95, 2.76, 8.46], [-7.95, 0.93, 10.01], [-1.59, 2.75, 13.05], [-1.59, 4.59, 14.6], [-1.59, 2.75, 16.16], [-1.59, 4.59, 19.25], [-7.94, 0.92, 20.8], [-1.59, 4.59, 22.36], [-7.94, 0.91, 25.36], [-7.93, 2.71, 26.95], [-7.91, 0.89, 28.53], [-1.59, 6.43, 6.9], [-0.0, 0.01, 8.46], [-1.59, 6.43, 10.01], [-3.18, 5.5, 13.05], [-3.18, 7.34, 14.6], [-3.18, 5.5, 16.16], [-3.18, 7.34, 19.25], [-1.59, 6.42, 20.8], [-3.18, 7.34, 22.36], [-1.57, 6.4, 25.35], [-1.61, 8.23, 26.91], [-1.62, 6.4, 28.46], [-6.72, 5.12, 41.04], [-3.78, 3.42, 41.1], [-3.45, 5.68, 39.11], [-4.51, -1.05, 39.07], [-6.67, 5.09, 37.07], [-4.03, 3.57, 37.06], [-3.49, 5.7, 35.1], [-4.57, -1.01, 35.12], [-6.63, 5.13, 33.08], [-3.99, 3.57, 33.05], [-3.18, 5.52, 30.73], [-4.7, -0.94, 31.17], [-3.01, 0.53, 41.04], [-1.66, 7.09, 41.1], [-7.69, -1.66, 39.11], [-2.39, 2.62, 39.07], [-2.96, 0.51, 37.07], [-1.92, 7.24, 37.06], [-7.74, -1.64, 35.09], [-2.47, 2.65, 35.09], [-2.98, 0.46, 33.08], [-1.89, 7.2, 33.06], [-7.6, -1.72, 30.95], [-2.48, 2.61, 31.25], [-0.89, 4.2, 41.04], [-5.89, -0.25, 41.1], [-5.57, 2.01, 39.11], [-8.22, 3.54, 39.07], [-0.85, 4.17, 37.07], [-6.15, -0.1, 37.06], [-5.62, 2.05, 35.09], [-8.28, 3.59, 35.1], [-0.83, 4.17, 33.09], [-6.15, -0.1, 33.09], [-5.47, 1.97, 30.94], [-8.26, 3.63, 31.24]], "relaxed_positions_A": [[-4.77, 0.93, 6.9], [-4.77, 2.76, 8.46], [-4.77, 0.93, 10.01], [-6.36, 0.0, 13.05], [-6.36, 1.83, 14.6], [-6.36, 0.0, 16.16], [-6.36, 1.83, 19.25], [-4.77, 0.92, 20.8], [-6.36, 1.83, 22.36], [-4.76, 0.91, 25.4], [-4.75, 2.76, 26.91], [-4.77, 0.95, 28.51], [-6.36, 3.68, 6.9], [-6.36, 5.51, 8.46], [-6.36, 3.68, 10.01], [-7.94, 2.75, 13.05], [-7.94, 4.59, 14.6], [-7.94, 2.75, 16.16], [-7.94, 4.59, 19.25], [-6.36, 3.67, 20.8], [-7.94, 4.59, 22.36], [-6.37, 3.67, 25.39], [-6.36, 5.49, 26.97], [-6.33, 3.64, 28.53], [-1.59, 0.93, 6.9], [-1.59, 2.76, 8.46], [-1.59, 0.93, 10.01], [-3.18, 0.0, 13.05], [-3.18, 1.83, 14.6], [-3.18, 0.0, 16.16], [-3.18, 1.83, 19.25], [-1.59, 0.92, 20.8], [-3.18, 1.83, 22.36], [-1.6, 0.92, 25.39], [-1.58, 2.76, 26.95], [-1.55, 0.91, 28.53], [-3.18, 3.68, 6.9], [-3.18, 5.51, 8.46], [-3.18, 3.68, 10.01], [-4.77, 2.75, 13.05], [-4.77, 4.59, 14.6], [-4.77, 2.75, 16.16], [-4.77, 4.59, 19.25], [-3.18, 3.67, 20.8], [-4.77, 4.59, 22.36], [-3.16, 3.65, 25.35], [-3.18, 5.5, 26.86], [-3.19, 3.71, 28.47], [-4.77, 6.43, 6.9], [-3.18, 0.01, 8.46], [-4.77, 6.43, 10.01], [-6.36, 5.5, 13.05], [-4.77, -0.92, 14.6], [-6.36, 5.5, 16.16], [-4.77, -0.92, 19.25], [-4.77, 6.42, 20.8], [-4.77, -0.92, 22.36], [-4.8, 6.44, 25.39], [-3.17, 0.01, 26.97], [-4.74, 6.41, 28.52], [-6.36, -1.83, 6.9], [-6.36, 0.01, 8.46], [-6.36, -1.82, 10.01], [0.0, 0.0, 13.05], [-7.94, -0.92, 14.6], [-7.94, -2.75, 16.16], [-7.94, -0.92, 19.25], [-6.36, -1.83, 20.8], [-7.94, -0.92, 22.36], [-6.34, -1.84, 25.4], [-6.35, -0.0, 26.95], [-6.38, -1.85, 28.51], [-7.95, 0.93, 6.9], [-7.95, 2.76, 8.46], [-7.95, 0.93, 10.01], [-1.59, 2.75, 13.05], [-1.59, 4.59, 14.6], [-1.59, 2.75, 16.16], [-1.59, 4.59, 19.25], [-7.94, 0.92, 20.8], [-1.59, 4.59, 22.36], [-7.94, 0.91, 25.4], [-7.95, 2.74, 26.95], [-7.93, 0.91, 28.55], [-1.59, 6.43, 6.9], [-0.0, 0.01, 8.46], [-1.59, 6.43, 10.01], [-3.18, 5.5, 13.05], [-3.18, 7.34, 14.6], [-3.18, 5.5, 16.16], [-3.18, 7.34, 19.25], [-1.59, 6.42, 20.8], [-3.18, 7.34, 22.36], [-1.57, 6.41, 25.35], [-1.6, 8.24, 26.91], [-1.63, 6.41, 28.47], [-6.77, 5.15, 41.12], [-3.83, 3.45, 41.18], [-3.5, 5.71, 39.19], [-4.56, -1.02, 39.16], [-6.72, 5.12, 37.15], [-4.09, 3.59, 37.14], [-3.49, 5.7, 35.15], [-4.52, -1.04, 35.17], [-6.62, 5.1, 33.16], [-3.98, 3.56, 33.11], [-3.19, 5.52, 30.83], [-4.72, -0.93, 31.22], [-3.06, 0.56, 41.12], [-1.71, 7.12, 41.18], [-7.74, -1.63, 39.19], [-2.44, 2.65, 39.16], [-3.02, 0.53, 37.15], [-1.97, 7.26, 37.14], [-7.74, -1.64, 35.15], [-2.42, 2.62, 35.16], [-2.95, 0.45, 33.16], [-1.88, 7.19, 33.11], [-7.61, -1.7, 31.04], [-2.52, 2.63, 31.27], [-0.94, 4.23, 41.12], [-5.95, -0.22, 41.18], [-5.62, 2.04, 39.19], [-8.27, 3.57, 39.16], [-0.9, 4.2, 37.15], [-6.2, -0.07, 37.14], [-5.61, 2.04, 35.15], [-8.24, 3.56, 35.16], [-0.82, 4.16, 33.17], [-6.14, -0.11, 33.15], [-5.5, 1.96, 31.04], [-8.29, 3.65, 31.27]], "largest_force_eV_per_A": 0.048}, "run_times": ["structure search with the learned potential PET-MAD and D3 (132 atoms): 161 s on 16 vCPUs (AMD EPYC).", "r²SCAN+rVV10 potentials and edges of a bulk crystal in our DFT code (3 atoms): 9 s on 16 vCPUs (AMD EPYC).", "HSE06 band edges of a bulk crystal in our DFT code (3 atoms): 17 s on 16 vCPUs (AMD EPYC).", "r²SCAN+rVV10 relaxation of a slab in our DFT code, 3 runs (36 to 132 atoms): 27 to 228 s each on 16 vCPUs (Intel Xeon).", "r²SCAN+rVV10 single point of a slab in our DFT code, 3 runs (36 to 132 atoms): 17 to 429 s each on 16 vCPUs (Intel Xeon)."]}